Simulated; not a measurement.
{"material": "P6₃/mmc Re(0001) on P4/nmm Ba₂OTe(001)", "family": "metals on semiconductors and insulators", "design": {"substrate": "Ba2OTe", "film": "Re", "fit": 1}, "method": "One abrupt interface between two stoichiometric slabs in vacuum, at 0 K, with the film strained to the substrate. Indices are on the axes of each space group's standard setting. Each crystal was relaxed beforehand in r²SCAN+rVV10 in VASP. The learned potential PET-MAD ranked its faces and endings, and with D3 chose the arrangement, and but for magnetic metals and some other magnets set the film's thinning and inner displacements and each slab's far face, which DFT holds as they are. r²SCAN+rVV10 in our DFT code (PAW, 480 eV, dipole correction) relaxed up to 6 Å on each side of the interface, and the same atoms of each slab alone, for up to three pairs of endings. The values are those of the pair with the highest work of separation less the cost of its two cuts, which is the potential's less what the bare slabs gain in DFT. Band edges are those of the unstrained bulk crystals in HSE06, plus any spin–orbit shift from r²SCAN in VASP, lined up by the atoms' potentials in each slab's middle, and followed to the interface along any field there.", "check_against_measurements": {"summary": "The barriers were compared with published measurements on 249 pairs, whatever face was measured and with a pair's two barriers related by its measured gap, and were 0.45 eV off for electrons and 0.53 for holes (root mean square), with the largest misses on wide gaps. Their differences between two substrates under one metal beat predicting none, though for electrons only narrowly without the gaps of over 5 eV, but those between two metals on one substrate didn't: they were 0.44 eV off against 0.38, though 70% of those measured at 0.2 eV or more had the right sign. The works were compared with those of 62 pairs, mostly from liquid drops on ceramics or glass and then raised by 28% (the median by which the solid metals' calculated surface energies exceed their liquids' measured surface tensions), and were 0.76 J/m² too high on average, most of all on nitrides, SiC and diamond, and their differences were worse than predicting none (1.04 against 0.54 J/m²). The dipole is unchecked. Where two metals' barriers were calculated to differ by 0.65 eV or more, the measured difference was typically a third of that, so a ranking of metals is the calculation's, and may not hold in real contacts. The 25 electron barriers that were calculated at 0.6 eV or less, with 1.5 eV or more for holes, were 0.5 eV too low on average. About a fifth of the library was added after this comparison: most of its magnets, ordered alloys and semimetals, every crystal of over 24 atoms, and those with Pr, Nd or a noble gas. Eleven electron barriers with those metals, seven of them Cr's, were then 0.77 eV off, or 0.43 without Cr on BN, which was 2.2 eV too low. Three more were stopped unfinished.", "properties": {"electron barrier": {"bar": "missed, with an error in a change of substrate of 0.63 eV, against a bar of 0.40 and 1.31 for predicting no change", "least_change_taken_as_resolved": "0.65 eV"}, "hole barrier": {"bar": "missed, with an error in a change of substrate of 0.80 eV, against a bar of 0.40 and 1.71 for predicting no change", "least_change_taken_as_resolved": "0.8 eV"}}, "failed": {"a barrier's change between two metals on one substrate": "an error of 0.44 eV, against a bar of 0.40 and 0.38 for predicting no change", "work of separation": "an error in a change of 1.04 J/m², against a bar of 0.45 and 0.54 for predicting no change"}}, "known_limit": "Against measurements of liquid metals on crystals with a gap, this method's works of separation did worse than predicting no change. They are those of ideal, clean faces, and can be many times the measured ones, above all on diamond, SiC and nitrides.", "warnings": ["Nothing tests how far the two crystals would react in time, or whether this interface could be grown. Other faces, endings or oxygen contents can give very different values."], "caution": "Some of these results are doubtful; see the notes after them.", "substrate": {"formula": "Ba2OTe", "space_group": "P4/nmm", "lattice_lengths_A": [5.042, 5.042, 9.982], "face": "(001)", "cells_in_the_ending": 1, "outer_planes_before_relaxing": "Ba, Te at 0.4 Å, O at 2.4 Å", "on_the_relaxed_bare_face": "each element's outermost atom lies at a depth of 0.0 Å for Ba, 0.3 Å for Te and 2.4 Å for O", "hse06_gap_eV": 2.42, "r2scan_rvv10_gap_without_spin_orbit_coupling_eV": 2.1, "spin_orbit_coupling_included": true, "bare_ionisation_energy_eV": 4.44, "bare_electron_affinity_eV": 2.03}, "film": {"formula": "Re", "space_group": "P6_3/mmc", "lattice_lengths_A": [2.751, 2.751, 4.448], "face": "(0001)", "cells_in_the_ending": 1, "outer_planes_before_relaxing": "Re, Re at 2.2 Å", "note": "The lattice lengths are the unstrained crystal's, and the bare levels the strained film's.", "bare_work_function_eV": 4.95}, "fit": "15 cells of Re(0001) on 4 of Ba₂OTe(001), with [25-70] along [100], in 101.7 Å² and 154 atoms; the film is strained by +3.7% and −0.2% in the plane and −1.1% along its normal", "values": {"electron_barrier_eV": 0.02, "hole_barrier_eV": 2.4, "work_of_separation_J_per_m2": 1.1, "shortest_distance_across_A": 2.91, "interface_dipole_eV": 2.91}, "standard_errors": {"electron_barrier_eV": 0.2, "hole_barrier_eV": 0.2, "interface_dipole_eV": 0.2}, "definitions": {"electron_barrier_eV": "The substrate's conduction edge less the Fermi level.", "hole_barrier_eV": "The Fermi level less the substrate's valence edge.", "work_of_separation_J_per_m2": "The energy to part the interface into two relaxed slabs, with the film still strained.", "shortest_distance_across_A": "The shortest distance between an atom of the substrate and one of the film.", "interface_dipole_eV": "How far joining raises the film's levels against the substrate's, from where a common vacuum level puts them.", "standard_errors": "Rough allowances for tied endings, a field in a slab, charge in r²SCAN's bands or a semimetal's gap on the k-mesh. They aren't statistical, and leave out the method's own error."}, "search": ["the learned potential PET-MAD, with D3's dispersion, relaxed 32 placings, and has a work of separation of 1.19 J/m² for this one", "Ba₂OTe ends, before relaxing and in one cell of its face, in Ba, Te at 0.4 Å, O at 2.4 Å", "Re ends, before relaxing and in one cell of its face, in Re, Re at 2.2 Å"], "other_endings": [], "bonding": "shortest distance across 2.91 Å (Re–Ba, the film's atom first); contacts within 1.17 times their covalent radii and 0.7 Å of both atoms' shortest: Re–Ba 7.9 per nm² at 2.91–3.56 Å, Re–Te 7.9 per nm² at 2.92–3.20 Å", "structure": {"cell_A": [[10.083, 0.0, 0.0], [0.0, 10.083, 0.0], [0.0, 0.0, 43.2]], "symbols": "Ba Te O Ba Ba O Te Ba Ba Te O Ba Ba O Te Ba Ba Te O Ba Ba O Te Ba Ba Te O Ba Ba O Te Ba Ba Te O Ba Ba O Te Ba Ba Te O Ba Ba O Te Ba Ba Te O Ba Ba O Te Ba Ba Te O Ba Ba O Te Ba Re Re Re Re Re Re Re Re Re Re Re Re Re Re Re Re Re Re Re Re Re Re Re Re Re Re Re Re Re Re Re Re Re Re Re Re Re Re Re Re Re Re Re Re Re Re Re Re Re Re Re Re Re Re Re Re Re Re Re Re Re Re Re Re Re Re Re Re Re Re Re Re Re Re Re Re Re Re Re Re Re Re Re Re Re Re Re Re Re Re", "substrate_atoms": 64, "positions_from_the_learned_potential_A": [[0.0, 2.52, 6.53], [2.52, 0.0, 6.85], [0.0, 2.53, 8.91], [10.08, 10.08, 9.81], [2.51, 2.52, 9.81], [2.52, 0.0, 10.69], [0.0, 2.52, 12.77], [2.52, 0.0, 13.13], [0.0, 2.52, 16.44], [2.52, 0.0, 16.8], [0.0, 2.52, 18.88], [0.01, 0.02, 19.67], [2.51, 2.53, 19.62], [2.53, 0.0, 20.5], [9.95, 2.6, 22.75], [2.48, 0.29, 22.96], [0.0, 7.57, 6.53], [2.52, 5.04, 6.85], [0.0, 7.57, 8.91], [10.08, 5.04, 9.81], [2.51, 7.56, 9.81], [2.52, 5.04, 10.69], [0.0, 7.56, 12.77], [2.52, 5.04, 13.13], [0.0, 7.56, 16.44], [2.52, 5.04, 16.8], [0.0, 7.56, 18.88], [10.08, 5.03, 19.76], [2.52, 7.57, 19.73], [2.58, 5.04, 20.55], [0.32, 7.6, 23.39], [2.58, 4.73, 23.0], [5.05, 2.52, 6.53], [7.56, 0.0, 6.85], [5.05, 2.53, 8.91], [5.04, 10.08, 9.81], [7.56, 2.52, 9.81], [7.56, 0.0, 10.69], [5.04, 2.52, 12.77], [7.56, 0.0, 13.13], [5.04, 2.52, 16.44], [7.56, 0.0, 16.8], [5.04, 2.52, 18.88], [5.05, 0.02, 19.73], [7.58, 2.53, 19.81], [7.57, 9.99, 20.57], [5.32, 2.35, 23.13], [7.81, 9.96, 23.01], [5.05, 7.57, 6.53], [7.56, 5.04, 6.85], [5.05, 7.57, 8.91], [5.04, 5.04, 9.81], [7.56, 7.56, 9.81], [7.56, 5.04, 10.69], [5.04, 7.56, 12.77], [7.56, 5.04, 13.13], [5.04, 7.56, 16.44], [7.56, 5.04, 16.8], [5.04, 7.56, 18.88], [5.04, 5.03, 19.65], [7.57, 7.58, 19.56], [7.53, 5.15, 20.58], [4.74, 7.65, 23.47], [7.43, 5.23, 23.03], [4.01, 0.23, 36.67], [2.88, 1.37, 34.6], [4.01, 0.24, 32.35], [2.87, 1.36, 30.17], [4.02, 0.23, 27.94], [2.85, 1.41, 25.92], [4.68, 7.63, 36.67], [3.55, 8.77, 34.6], [4.69, 7.63, 32.35], [3.55, 8.76, 30.16], [4.68, 7.64, 27.91], [3.56, 8.79, 25.81], [5.36, 4.94, 36.67], [4.22, 6.08, 34.6], [5.36, 4.94, 32.35], [4.23, 6.08, 30.19], [5.34, 4.94, 27.96], [4.24, 6.1, 25.79], [1.32, 0.91, 36.67], [0.19, 2.04, 34.6], [1.32, 0.91, 32.35], [0.19, 2.03, 30.2], [1.29, 0.9, 27.91], [0.17, 2.06, 25.71], [2.0, 8.3, 36.67], [0.86, 9.44, 34.6], [2.0, 8.3, 32.35], [0.87, 9.43, 30.17], [1.99, 8.31, 27.9], [0.81, 9.39, 25.79], [2.67, 5.61, 36.67], [1.53, 6.75, 34.6], [2.67, 5.61, 32.35], [1.54, 6.75, 30.18], [2.69, 5.64, 27.95], [1.52, 6.75, 25.81], [3.34, 2.92, 36.67], [2.21, 4.06, 34.6], [3.34, 2.92, 32.35], [2.21, 4.06, 30.17], [3.36, 2.93, 27.98], [2.19, 4.07, 25.94], [8.72, 1.58, 36.67], [7.58, 2.72, 34.6], [8.72, 1.58, 32.35], [7.58, 2.7, 30.18], [8.74, 1.6, 27.95], [7.58, 2.72, 25.88], [9.39, 8.97, 36.67], [8.26, 0.03, 34.6], [9.39, 8.98, 32.35], [8.26, 0.02, 30.16], [9.39, 8.96, 27.94], [8.22, 0.06, 25.94], [10.06, 6.28, 36.67], [8.93, 7.42, 34.6], [10.06, 6.29, 32.35], [8.93, 7.42, 30.19], [10.07, 6.3, 27.91], [8.92, 7.43, 25.78], [0.65, 3.6, 36.67], [9.6, 4.73, 34.6], [0.65, 3.6, 32.35], [9.61, 4.74, 30.18], [0.64, 3.57, 27.97], [9.62, 4.71, 25.9], [6.7, 9.65, 36.67], [5.57, 0.7, 34.6], [6.7, 9.65, 32.35], [5.57, 0.7, 30.19], [6.67, 9.64, 27.94], [5.54, 0.74, 25.8], [7.37, 6.96, 36.67], [6.24, 8.09, 34.6], [7.37, 6.96, 32.35], [6.23, 8.09, 30.19], [7.38, 6.99, 27.96], [6.26, 8.1, 25.78], [8.05, 4.27, 36.67], [6.91, 5.4, 34.6], [8.05, 4.27, 32.35], [6.91, 5.4, 30.18], [8.06, 4.26, 27.99], [6.93, 5.39, 25.96], [6.03, 2.25, 36.67], [4.89, 3.39, 34.6], [6.03, 2.25, 32.35], [4.9, 3.39, 30.19], [6.01, 2.26, 27.92], [4.88, 3.4, 25.78]], "relaxed_positions_A": [[0.0, 2.52, 6.53], [2.52, 0.0, 6.85], [0.0, 2.53, 8.91], [10.08, 10.08, 9.81], [2.51, 2.52, 9.81], [2.52, 0.0, 10.69], [0.0, 2.52, 12.77], [2.52, 0.0, 13.13], [0.0, 2.52, 16.44], [2.52, 0.0, 16.8], [0.0, 2.52, 18.88], [0.01, 0.03, 19.73], [2.52, 2.55, 19.69], [2.52, 0.04, 20.56], [9.94, 2.67, 22.81], [2.49, 0.31, 23.04], [0.0, 7.57, 6.53], [2.52, 5.04, 6.85], [0.0, 7.57, 8.91], [10.08, 5.04, 9.81], [2.51, 7.56, 9.81], [2.52, 5.04, 10.69], [0.0, 7.56, 12.77], [2.52, 5.04, 13.13], [0.0, 7.56, 16.44], [2.52, 5.04, 16.8], [0.0, 7.56, 18.88], [10.08, 5.04, 19.8], [2.53, 7.59, 19.81], [2.56, 5.07, 20.56], [0.23, 7.58, 23.26], [2.57, 4.82, 23.03], [5.05, 2.52, 6.53], [7.56, 0.0, 6.85], [5.05, 2.53, 8.91], [5.04, 10.08, 9.81], [7.56, 2.52, 9.81], [7.56, 0.0, 10.69], [5.04, 2.52, 12.77], [7.56, 0.0, 13.13], [5.04, 2.52, 16.44], [7.56, 0.0, 16.8], [5.04, 2.52, 18.88], [5.05, 0.03, 19.8], [7.57, 2.54, 19.86], [7.59, 10.04, 20.6], [5.25, 2.47, 22.92], [7.77, 10.02, 23.07], [5.05, 7.57, 6.53], [7.56, 5.04, 6.85], [5.05, 7.57, 8.91], [5.04, 5.04, 9.81], [7.56, 7.56, 9.81], [7.56, 5.04, 10.69], [5.04, 7.56, 12.77], [7.56, 5.04, 13.13], [5.04, 7.56, 16.44], [7.56, 5.04, 16.8], [5.04, 7.56, 18.88], [5.05, 5.04, 19.71], [7.57, 7.59, 19.66], [7.55, 5.15, 20.59], [4.83, 7.68, 23.27], [7.39, 5.26, 23.06], [4.02, 0.18, 36.67], [2.89, 1.32, 34.59], [4.02, 0.18, 32.35], [2.88, 1.32, 30.22], [3.99, 0.19, 27.94], [2.85, 1.34, 25.92], [4.69, 7.57, 36.67], [3.56, 8.71, 34.59], [4.69, 7.58, 32.35], [3.55, 8.71, 30.23], [4.68, 7.6, 27.92], [3.57, 8.71, 25.87], [5.37, 4.89, 36.67], [4.23, 6.02, 34.59], [5.37, 4.89, 32.35], [4.23, 6.03, 30.23], [5.33, 4.89, 27.93], [4.25, 6.07, 25.85], [1.33, 0.85, 36.67], [0.2, 1.99, 34.59], [1.33, 0.85, 32.35], [0.19, 2.0, 30.23], [1.29, 0.87, 27.92], [0.18, 2.01, 25.77], [2.0, 8.25, 36.67], [0.87, 9.38, 34.59], [2.01, 8.25, 32.35], [0.87, 9.39, 30.22], [1.99, 8.27, 27.92], [0.82, 9.36, 25.86], [2.68, 5.56, 36.67], [1.54, 6.69, 34.59], [2.68, 5.56, 32.35], [1.54, 6.7, 30.23], [2.66, 5.59, 27.93], [1.51, 6.72, 25.86], [3.35, 2.87, 36.67], [2.21, 4.0, 34.59], [3.35, 2.87, 32.35], [2.2, 4.02, 30.22], [3.35, 2.9, 27.94], [2.21, 4.02, 25.93], [8.73, 1.52, 36.67], [7.59, 2.66, 34.59], [8.73, 1.53, 32.35], [7.59, 2.66, 30.22], [8.72, 1.55, 27.92], [7.57, 2.66, 25.89], [9.4, 8.92, 36.67], [8.26, -0.03, 34.59], [9.4, 8.92, 32.35], [8.26, -0.02, 30.23], [9.38, 8.92, 27.93], [8.23, -0.02, 25.94], [10.07, 6.23, 36.67], [8.94, 7.37, 34.59], [10.07, 6.23, 32.35], [8.93, 7.37, 30.23], [10.04, 6.25, 27.92], [8.93, 7.37, 25.82], [0.66, 3.54, 36.67], [9.61, 4.68, 34.59], [0.66, 3.54, 32.35], [9.61, 4.69, 30.22], [0.63, 3.54, 27.93], [9.62, 4.66, 25.88], [6.71, 9.59, 36.67], [5.58, 0.64, 34.59], [6.71, 9.59, 32.35], [5.57, 0.65, 30.23], [6.67, 9.61, 27.94], [5.54, 0.69, 25.87], [7.38, 6.9, 36.67], [6.25, 8.04, 34.59], [7.38, 6.9, 32.35], [6.24, 8.04, 30.23], [7.36, 6.94, 27.94], [6.23, 8.04, 25.84], [8.05, 4.21, 36.67], [6.92, 5.35, 34.59], [8.06, 4.21, 32.35], [6.92, 5.35, 30.22], [8.04, 4.23, 27.94], [6.92, 5.35, 25.94], [6.04, 2.2, 36.67], [4.9, 3.33, 34.59], [6.04, 2.2, 32.35], [4.9, 3.34, 30.23], [6.01, 2.23, 27.92], [4.89, 3.33, 25.78]], "largest_force_eV_per_A": 0.075}, "notes_on_the_results": {"warnings": ["The Fermi level has reached r²SCAN's own conduction band, whose carriers hold it back, so the barriers are less sure. The edges are read just behind the relaxed atoms."]}, "run_times": ["structure search with the learned potential PET-MAD and D3 (154 atoms): 186 s on 16 vCPUs (AMD EPYC).", "r²SCAN+rVV10 potentials and edges of a bulk crystal in our DFT code (8 atoms): 6 s on 16 vCPUs (AMD EPYC).", "HSE06 band edges of a bulk crystal in our DFT code (8 atoms): 8 s on 16 vCPUs (AMD EPYC).", "r²SCAN+rVV10 relaxation of a slab in our DFT code, 3 runs (64 to 154 atoms): 42 to 860 s each on 16 vCPUs (AMD EPYC, Intel Xeon).", "r²SCAN+rVV10 single point of a slab in our DFT code (154 atoms): 339 s on 60 vCPUs (AMD EPYC).", "r²SCAN+rVV10 single point of a slab in our DFT code, 2 runs (64 to 90 atoms): 54 to 114 s each on 16 vCPUs (AMD EPYC, Intel Xeon)."]}